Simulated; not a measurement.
{"material": "P6₃/mmc LaSeF(0001) on Fm-3m ZrO₂(111)", "family": "junctions of semiconductors and insulators", "design": {"substrate": "ZrO2 Fm-3m", "film": "LaSeF", "fit": 1}, "method": "One abrupt interface between two stoichiometric slabs in vacuum, at 0 K, with the film strained to the substrate. Indices are on the axes of each space group's standard setting. Each crystal was relaxed beforehand in r²SCAN+rVV10 in VASP. The learned potential PET-MAD ranked its faces and endings, and with D3 chose the arrangement, and but for magnetic metals and some other magnets set the film's thinning and inner displacements and each slab's far face, which DFT holds as they are. r²SCAN+rVV10 in our DFT code (PAW, 480 eV, dipole correction) relaxed up to 6 Å on each side of the interface, and the same atoms of each slab alone, for up to three pairs of endings. The values are those of the pair with the highest work of separation less the cost of its two cuts, which is the potential's less what the bare slabs gain in DFT. Band edges are those of the unstrained bulk crystals in HSE06, plus any spin–orbit shift from r²SCAN in VASP, lined up by the atoms' potentials in each slab's middle, and followed to the interface along any field there.", "check_against_measurements": {"summary": "The valence offsets were compared with published measurements on 103 pairs, whatever face was measured, and the conduction offsets on 40, many of them derived from measured gaps. They were 0.91 and 0.93 eV off (root mean square). Half of the valence offsets were within 0.38 eV, but 19 missed by over 1 eV, and the worst by 3.9 eV. Sorted afterwards, those with a face that is said to be made neutral by a partly filled plane, or with a warning of a field, did no better than predicting no change, and those with a gap of over 6 eV were about 1.2 eV off. The work and the dipole are unchecked. About a fifth of the library was added after this comparison: most of its magnets, ordered alloys and semimetals, every crystal of over 24 atoms, and those with Pr, Nd or a noble gas.", "properties": {"valence offset": {"bar": "missed, with a mean error in a change of 0.92 eV, against a bar of 0.35 and 1.76 for predicting no change", "least_change_taken_as_resolved": "0.95 eV"}, "conduction offset": {"bar": "missed, with a mean error in a change of 0.70 eV, against a bar of 0.35 and 1.42 for predicting no change", "least_change_taken_as_resolved": "0.95 eV"}}}, "known_limit": "Our DFT code often warns that a k-mesh, which is shifted off Γ, lacks the crystal's symmetry. For 107 bulk crystals with that warning, the HSE06 gaps were within 0.1 eV of VASP's. Its effect on the slabs is untested.", "warnings": ["Nothing tests how far the two crystals would react in time, or whether this interface could be grown. Other faces, endings or oxygen contents can give very different values."], "caution": "Some of these results are doubtful; see the notes after them.", "substrate": {"formula": "ZrO2", "space_group": "Fm-3m", "lattice_lengths_A": [5.081, 5.081, 5.081], "face": "(111)", "cells_in_the_ending": 1, "outer_planes_before_relaxing": "O, Zr at 0.7 Å, O at 1.5 Å, O at 2.9 Å", "on_the_relaxed_bare_face": "each element's outermost atom lies at a depth of 0.0 Å for O and 0.8 Å for Zr", "hse06_gap_eV": 5.0, "r2scan_rvv10_gap_without_spin_orbit_coupling_eV": 3.89, "spin_orbit_coupling_included": true, "bare_ionisation_energy_eV": 7.88, "bare_electron_affinity_eV": 2.88}, "film": {"formula": "LaSeF", "space_group": "P6_3/mmc", "lattice_lengths_A": [4.205, 4.205, 8.193], "face": "(0001)", "cells_in_the_ending": 2, "outer_planes_before_relaxing": "LaF, Se₂ at 2.0 Å", "on_the_relaxed_bare_face": "each element's outermost atom lies at a depth of 0.0 Å for F, 1.2 Å for La and 2.8 Å for Se", "note": "The lattice lengths are the unstrained crystal's, and the bare levels the strained film's.", "hse06_gap_eV": 2.45, "r2scan_rvv10_gap_without_spin_orbit_coupling_eV": 2.08, "spin_orbit_coupling_included": true, "bare_ionisation_energy_eV": 4.58, "bare_electron_affinity_eV": 2.14}, "fit": "6 cells of LaSeF(0001) on 8 of ZrO₂(111), with [01-10] along [10-1], in 89.4 Å² and 258 atoms; the film is strained by −1.4% and −1.4% in the plane and +1.0% along its normal", "values": {"valence_offset_eV": 2.9, "conduction_offset_eV": 0.36, "work_of_separation_J_per_m2": 0.71, "shortest_distance_across_A": 2.02, "interface_dipole_eV": -0.39, "alignment": "staggered (type II), with the lower conduction edge in ZrO₂ and the higher valence edge in LaSeF"}, "standard_errors": {}, "definitions": {"valence_offset_eV": "The film's valence edge less the substrate's.", "conduction_offset_eV": "The film's conduction edge less the substrate's.", "work_of_separation_J_per_m2": "The energy to part the interface into two relaxed slabs, with the film still strained.", "shortest_distance_across_A": "The shortest distance between an atom of the substrate and one of the film.", "interface_dipole_eV": "How far joining raises the film's levels against the substrate's, from where a common vacuum level puts them."}, "search": ["the learned potential PET-MAD, with D3's dispersion, relaxed 32 placings of 2 pairs of endings, and has a work of separation of 0.87 J/m² for this one", "ZrO₂ ends, before relaxing and in one cell of its face, in O, Zr at 0.7 Å, O at 1.5 Å, O at 2.9 Å", "LaSeF(0001) is made neutral by a partly filled outer plane, and ends, before relaxing and in 2 cells of its face, in LaF, Se₂ at 2.0 Å"], "other_endings": ["in the same DFT with LaSeF ending in Se, La₂F₂ at 2.0 Å, which ranks 0.38 J/m² behind: valence offset +0.91 eV, conduction offset −1.64 eV, dipole +0.22 eV and work of separation 0.45 J/m², with a bare ionisation energy of 7.19 eV for LaSeF and La–O nearest across (its joined cell's furthest atom, of O, moved 1.38 Å; less sure, for a rearranged joined cell)"], "bonding": "shortest distance across 2.02 Å (F–Zr, the film's atom first); contacts within 1.17 times their covalent radii and 0.7 Å of both atoms' shortest: F–Zr 3.4 per nm² at 2.02–2.15 Å, La–O 4.5 per nm² at 2.38–2.98 Å", "structure": {"cell_A": [[7.185, 0.0, 0.0], [0.0, 12.445, 0.0], [0.0, 0.0, 56.0]], "symbols": "O Zr O O Zr O O Zr O O Zr O O Zr O O Zr O O Zr O O Zr O O Zr O O Zr O O Zr O O Zr O O Zr O O Zr O O Zr O O Zr O O Zr O O Zr O O Zr O O Zr O O Zr O O Zr O O Zr O O Zr O O Zr O O Zr O O Zr O O Zr O O Zr O O Zr O O Zr O O Zr O O Zr O O Zr O O Zr O O Zr O O Zr O O Zr O O Zr O O Zr O O Zr O O Zr O O Zr O O Zr O O Zr O O Zr O O Zr O O Zr O O Zr O O Zr O O Zr O O Zr O O Zr O O Zr O O Zr O O Zr O La F Se Se La F La F Se Se La F La F Se Se La F La F Se Se La F La F Se Se La F La F Se Se La F La F Se Se La F La F Se Se La F La F Se Se La F La F Se Se La F La F Se Se La F La F Se Se La F La F Se Se La F La F Se Se La F La F Se Se La F", "substrate_atoms": 168, "positions_from_the_learned_potential_A": [[0.0, 2.07, 6.65], [7.18, 12.44, 7.44], [1.8, 1.04, 8.18], [0.0, 12.44, 9.59], [1.79, 1.03, 10.33], [0.0, 2.07, 11.06], [1.8, 1.04, 12.53], [0.0, 2.07, 13.27], [0.0, 0.0, 14.0], [0.0, 2.07, 15.47], [0.0, 0.0, 16.2], [1.8, 1.04, 16.93], [0.0, 0.0, 18.4], [1.8, 1.04, 19.13], [0.0, 2.07, 19.87], [1.69, 1.02, 21.3], [7.18, 2.08, 22.02], [0.07, 12.36, 23.01], [7.15, 2.19, 24.18], [7.11, 0.02, 25.06], [1.55, 1.05, 25.89], [3.6, 2.07, 6.65], [3.59, 12.44, 7.44], [5.39, 1.04, 8.18], [3.59, 12.44, 9.59], [5.38, 1.03, 10.33], [3.59, 2.07, 11.06], [5.39, 1.04, 12.53], [3.59, 2.07, 13.27], [3.59, 0.0, 14.0], [3.59, 2.07, 15.47], [3.59, 0.0, 16.2], [5.39, 1.04, 16.93], [3.59, 0.0, 18.4], [5.39, 1.04, 19.13], [3.59, 2.07, 19.87], [5.46, 0.97, 21.38], [3.55, 2.11, 22.01], [3.47, 0.2, 22.81], [3.49, 2.22, 24.55], [3.62, 0.19, 24.95], [5.46, 1.1, 25.78], [1.8, 5.19, 6.65], [1.79, 3.1, 7.44], [3.59, 4.15, 8.18], [1.8, 3.11, 9.59], [3.59, 4.15, 10.33], [1.8, 5.18, 11.06], [3.59, 4.15, 12.53], [1.8, 5.19, 13.27], [1.8, 3.11, 14.0], [1.8, 5.19, 15.47], [1.8, 3.11, 16.2], [3.59, 4.15, 16.93], [1.8, 3.11, 18.4], [3.59, 4.15, 19.13], [1.8, 5.19, 19.87], [3.59, 4.18, 21.29], [1.82, 5.17, 22.06], [1.84, 3.08, 22.78], [1.83, 5.12, 24.28], [1.56, 3.09, 25.02], [4.09, 4.47, 26.07], [0.0, 8.3, 6.65], [7.18, 6.21, 7.44], [1.8, 7.26, 8.18], [0.0, 6.22, 9.59], [1.79, 7.26, 10.33], [0.0, 8.3, 11.06], [1.8, 7.26, 12.53], [0.0, 8.3, 13.27], [0.0, 6.22, 14.0], [0.0, 8.3, 15.47], [0.0, 6.22, 16.2], [1.8, 7.26, 16.93], [0.0, 6.22, 18.4], [1.8, 7.26, 19.13], [0.0, 8.3, 19.87], [1.85, 7.26, 21.34], [0.07, 8.31, 22.03], [0.05, 6.28, 22.78], [0.37, 8.15, 24.53], [7.16, 6.12, 24.89], [2.36, 6.7, 26.32], [5.39, 5.19, 6.65], [5.39, 3.1, 7.44], [0.0, 4.15, 8.18], [5.39, 3.11, 9.59], [7.18, 4.15, 10.33], [5.39, 5.18, 11.06], [7.19, 4.15, 12.53], [5.39, 5.19, 13.27], [5.39, 3.11, 14.0], [5.39, 5.19, 15.47], [5.39, 3.11, 16.2], [7.19, 4.15, 16.93], [5.39, 3.11, 18.4], [0.0, 4.15, 19.13], [5.39, 5.19, 19.87], [7.16, 4.12, 21.39], [5.37, 5.19, 21.98], [5.25, 3.05, 22.83], [5.51, 5.15, 24.09], [5.37, 3.2, 24.99], [7.1, 4.19, 25.82], [3.6, 8.3, 6.65], [3.59, 6.21, 7.44], [5.39, 7.26, 8.18], [3.59, 6.22, 9.59], [5.38, 7.26, 10.33], [3.59, 8.3, 11.06], [5.39, 7.26, 12.53], [3.59, 8.3, 13.27], [3.59, 6.22, 14.0], [3.59, 8.3, 15.47], [3.59, 6.22, 16.2], [5.39, 7.26, 16.93], [3.59, 6.22, 18.4], [5.39, 7.26, 19.13], [3.59, 8.3, 19.87], [5.37, 7.26, 21.33], [3.6, 8.27, 22.06], [3.61, 6.17, 22.79], [3.48, 8.25, 24.17], [3.72, 6.2, 24.94], [5.48, 7.2, 25.66], [1.8, 11.41, 6.65], [1.79, 9.33, 7.44], [3.59, 10.37, 8.18], [1.8, 9.33, 9.59], [3.59, 10.37, 10.33], [1.8, 11.41, 11.06], [3.59, 10.37, 12.53], [1.8, 11.41, 13.27], [1.8, 9.33, 14.0], [1.8, 11.41, 15.47], [1.8, 9.33, 16.2], [3.59, 10.37, 16.93], [1.8, 9.33, 18.4], [3.59, 10.37, 19.13], [1.8, 11.41, 19.87], [3.67, 10.38, 21.46], [1.82, 11.41, 22.08], [1.73, 9.4, 22.74], [2.09, 11.29, 24.45], [1.97, 9.36, 25.06], [3.91, 9.66, 26.18], [5.39, 11.41, 6.65], [5.39, 9.33, 7.44], [0.0, 10.37, 8.18], [5.39, 9.33, 9.59], [7.18, 10.37, 10.33], [5.39, 11.41, 11.06], [7.19, 10.37, 12.53], [5.39, 11.41, 13.27], [5.39, 9.33, 14.0], [5.39, 11.41, 15.47], [5.39, 9.33, 16.2], [7.19, 10.37, 16.93], [5.39, 9.33, 18.4], [0.0, 10.37, 19.13], [5.39, 11.41, 19.87], [7.14, 10.43, 21.33], [5.42, 11.4, 22.09], [5.57, 9.21, 22.95], [5.1, 11.39, 24.24], [5.54, 9.26, 25.04], [7.03, 10.54, 25.65], [2.16, 7.6, 48.22], [2.47, 9.68, 49.35], [4.33, 7.6, 46.53], [0.75, 9.68, 46.6], [6.7, 11.75, 44.51], [5.54, 9.68, 44.51], [3.13, 9.68, 44.5], [1.9, 7.6, 44.48], [4.32, 7.6, 42.43], [0.73, 9.68, 42.43], [5.52, 9.68, 40.36], [6.71, 11.75, 40.36], [1.92, 7.6, 40.36], [3.12, 9.68, 40.36], [4.32, 7.6, 38.29], [0.73, 9.68, 38.29], [6.71, 11.75, 36.22], [5.52, 9.68, 36.22], [3.12, 9.68, 36.22], [1.92, 7.6, 36.22], [4.32, 7.6, 34.15], [0.73, 9.68, 34.15], [5.59, 9.68, 32.01], [6.68, 11.76, 32.16], [1.92, 7.6, 31.99], [3.21, 9.65, 32.08], [4.34, 7.51, 29.88], [0.77, 9.73, 30.1], [3.26, 9.74, 28.39], [1.47, 9.17, 27.04], [2.16, 11.75, 48.22], [2.47, 1.38, 49.35], [4.33, 11.75, 46.53], [0.75, 1.38, 46.6], [6.7, 3.45, 44.51], [5.54, 1.38, 44.51], [3.13, 1.38, 44.5], [1.9, 11.75, 44.48], [4.32, 11.75, 42.43], [0.73, 1.38, 42.43], [5.52, 1.38, 40.36], [6.71, 3.45, 40.36], [1.92, 11.75, 40.36], [3.12, 1.38, 40.36], [4.32, 11.75, 38.29], [0.73, 1.38, 38.29], [6.71, 3.45, 36.22], [5.52, 1.38, 36.22], [3.12, 1.38, 36.22], [1.92, 11.75, 36.22], [4.32, 11.75, 34.15], [0.73, 1.38, 34.15], [5.49, 1.38, 32.06], [6.67, 3.45, 32.09], [1.91, 11.73, 32.08], [3.11, 1.4, 32.14], [4.3, 11.86, 30.07], [0.63, 1.33, 30.1], [2.75, 1.4, 28.35], [3.4, 12.01, 27.0], [2.16, 3.46, 48.22], [2.47, 5.53, 49.35], [4.33, 3.45, 46.53], [0.75, 5.53, 46.6], [6.7, 7.6, 44.51], [5.54, 5.53, 44.51], [3.13, 5.53, 44.5], [1.9, 3.46, 44.48], [4.32, 3.45, 42.43], [0.73, 5.53, 42.43], [5.52, 5.53, 40.36], [6.71, 7.6, 40.36], [1.92, 3.45, 40.36], [3.12, 5.53, 40.36], [4.32, 3.45, 38.29], [0.73, 5.53, 38.29], [6.71, 7.6, 36.22], [5.52, 5.53, 36.22], [3.12, 5.53, 36.22], [1.92, 3.45, 36.22], [4.32, 3.45, 34.15], [0.73, 5.53, 34.15], [5.54, 5.52, 31.96], [6.69, 7.59, 32.09], [1.9, 3.47, 32.03], [3.18, 5.52, 32.09], [4.26, 3.38, 29.91], [0.73, 5.51, 30.04], [2.92, 5.44, 28.15], [2.02, 3.34, 27.17]], "relaxed_positions_A": [[0.0, 2.07, 6.65], [7.18, 12.44, 7.44], [1.8, 1.04, 8.18], [0.0, 12.44, 9.59], [1.79, 1.03, 10.33], [0.0, 2.07, 11.06], [1.8, 1.04, 12.53], [0.0, 2.07, 13.27], [0.0, 0.0, 14.0], [0.0, 2.07, 15.47], [0.0, 0.0, 16.2], [1.8, 1.04, 16.93], [0.0, 0.0, 18.4], [1.8, 1.04, 19.13], [0.0, 2.07, 19.87], [1.69, 0.99, 21.28], [7.18, 2.07, 22.05], [0.07, 12.39, 23.02], [7.11, 2.23, 24.2], [7.04, 0.03, 25.08], [1.58, 1.02, 25.76], [3.6, 2.07, 6.65], [3.59, 12.44, 7.44], [5.39, 1.04, 8.18], [3.59, 12.44, 9.59], [5.38, 1.03, 10.33], [3.59, 2.07, 11.06], [5.39, 1.04, 12.53], [3.59, 2.07, 13.27], [3.59, 0.0, 14.0], [3.59, 2.07, 15.47], [3.59, 0.0, 16.2], [5.39, 1.04, 16.93], [3.59, 0.0, 18.4], [5.39, 1.04, 19.13], [3.59, 2.07, 19.87], [5.46, 0.96, 21.36], [3.56, 2.13, 22.02], [3.48, 0.23, 22.83], [3.5, 2.29, 24.54], [3.58, 0.25, 24.98], [5.41, 1.11, 25.78], [1.8, 5.19, 6.65], [1.79, 3.1, 7.44], [3.59, 4.15, 8.18], [1.8, 3.11, 9.59], [3.59, 4.15, 10.33], [1.8, 5.18, 11.06], [3.59, 4.15, 12.53], [1.8, 5.19, 13.27], [1.8, 3.11, 14.0], [1.8, 5.19, 15.47], [1.8, 3.11, 16.2], [3.59, 4.15, 16.93], [1.8, 3.11, 18.4], [3.59, 4.15, 19.13], [1.8, 5.19, 19.87], [3.58, 4.19, 21.29], [1.82, 5.17, 22.07], [1.82, 3.02, 22.75], [1.85, 5.04, 24.19], [1.55, 3.08, 25.03], [4.07, 4.54, 26.07], [0.0, 8.3, 6.65], [7.18, 6.21, 7.44], [1.8, 7.26, 8.18], [0.0, 6.22, 9.59], [1.79, 7.26, 10.33], [0.0, 8.3, 11.06], [1.8, 7.26, 12.53], [0.0, 8.3, 13.27], [0.0, 6.22, 14.0], [0.0, 8.3, 15.47], [0.0, 6.22, 16.2], [1.8, 7.26, 16.93], [0.0, 6.22, 18.4], [1.8, 7.26, 19.13], [0.0, 8.3, 19.87], [1.85, 7.23, 21.33], [0.07, 8.3, 22.1], [0.06, 6.27, 22.8], [0.33, 8.21, 24.41], [7.27, 6.17, 24.97], [2.06, 6.67, 26.09], [5.39, 5.19, 6.65], [5.39, 3.1, 7.44], [0.0, 4.15, 8.18], [5.39, 3.11, 9.59], [7.18, 4.15, 10.33], [5.39, 5.18, 11.06], [7.19, 4.15, 12.53], [5.39, 5.19, 13.27], [5.39, 3.11, 14.0], [5.39, 5.19, 15.47], [5.39, 3.11, 16.2], [7.19, 4.15, 16.93], [5.39, 3.11, 18.4], [0.0, 4.15, 19.13], [5.39, 5.19, 19.87], [7.17, 4.13, 21.38], [5.39, 5.2, 22.03], [5.26, 3.06, 22.8], [5.52, 5.15, 24.1], [5.36, 3.27, 25.02], [7.13, 4.23, 25.83], [3.6, 8.3, 6.65], [3.59, 6.21, 7.44], [5.39, 7.26, 8.18], [3.59, 6.22, 9.59], [5.38, 7.26, 10.33], [3.59, 8.3, 11.06], [5.39, 7.26, 12.53], [3.59, 8.3, 13.27], [3.59, 6.22, 14.0], [3.59, 8.3, 15.47], [3.59, 6.22, 16.2], [5.39, 7.26, 16.93], [3.59, 6.22, 18.4], [5.39, 7.26, 19.13], [3.59, 8.3, 19.87], [5.39, 7.26, 21.32], [3.6, 8.28, 22.07], [3.62, 6.19, 22.8], [3.46, 8.27, 24.17], [3.71, 6.22, 24.92], [5.48, 7.21, 25.62], [1.8, 11.41, 6.65], [1.79, 9.33, 7.44], [3.59, 10.37, 8.18], [1.8, 9.33, 9.59], [3.59, 10.37, 10.33], [1.8, 11.41, 11.06], [3.59, 10.37, 12.53], [1.8, 11.41, 13.27], [1.8, 9.33, 14.0], [1.8, 11.41, 15.47], [1.8, 9.33, 16.2], [3.59, 10.37, 16.93], [1.8, 9.33, 18.4], [3.59, 10.37, 19.13], [1.8, 11.41, 19.87], [3.68, 10.41, 21.44], [1.82, 11.41, 22.13], [1.76, 9.37, 22.66], [2.14, 11.24, 24.38], [1.93, 9.36, 25.1], [3.88, 9.64, 26.19], [5.39, 11.41, 6.65], [5.39, 9.33, 7.44], [0.0, 10.37, 8.18], [5.39, 9.33, 9.59], [7.18, 10.37, 10.33], [5.39, 11.41, 11.06], [7.19, 10.37, 12.53], [5.39, 11.41, 13.27], [5.39, 9.33, 14.0], [5.39, 11.41, 15.47], [5.39, 9.33, 16.2], [7.19, 10.37, 16.93], [5.39, 9.33, 18.4], [0.0, 10.37, 19.13], [5.39, 11.41, 19.87], [7.13, 10.45, 21.34], [5.42, 11.4, 22.12], [5.52, 9.23, 22.93], [5.1, 11.41, 24.25], [5.49, 9.27, 25.04], [7.06, 10.52, 25.61], [2.16, 7.67, 48.19], [2.47, 9.74, 49.33], [4.32, 7.67, 46.51], [0.74, 9.75, 46.58], [6.7, 11.82, 44.48], [5.53, 9.74, 44.48], [3.13, 9.74, 44.47], [1.89, 7.67, 44.45], [4.31, 7.67, 42.4], [0.72, 9.74, 42.4], [5.51, 9.74, 40.33], [6.71, 11.82, 40.33], [1.92, 7.67, 40.33], [3.12, 9.74, 40.33], [4.31, 7.67, 38.26], [0.72, 9.74, 38.26], [6.71, 11.82, 36.2], [5.51, 9.74, 36.2], [3.12, 9.74, 36.2], [1.92, 7.67, 36.2], [4.31, 7.67, 34.13], [0.72, 9.74, 34.13], [5.58, 9.75, 32.08], [6.69, 11.83, 32.11], [1.9, 7.67, 32.0], [3.21, 9.71, 31.97], [4.3, 7.52, 29.79], [0.76, 9.8, 30.06], [3.2, 9.81, 28.46], [1.44, 9.12, 27.04], [2.16, 11.82, 48.19], [2.47, 1.45, 49.33], [4.32, 11.82, 46.51], [0.74, 1.45, 46.58], [6.7, 3.52, 44.48], [5.53, 1.45, 44.48], [3.13, 1.45, 44.47], [1.89, 11.82, 44.45], [4.31, 11.82, 42.4], [0.72, 1.45, 42.4], [5.51, 1.45, 40.33], [6.71, 3.52, 40.33], [1.92, 11.82, 40.33], [3.12, 1.45, 40.33], [4.31, 11.82, 38.26], [0.72, 1.45, 38.26], [6.71, 3.52, 36.2], [5.51, 1.45, 36.2], [3.12, 1.45, 36.2], [1.92, 11.82, 36.2], [4.31, 11.82, 34.13], [0.72, 1.45, 34.13], [5.5, 1.45, 32.11], [6.66, 3.52, 32.03], [1.91, 11.8, 32.09], [3.11, 1.47, 32.05], [4.37, 11.93, 30.03], [0.63, 1.41, 30.04], [2.84, 1.43, 28.43], [3.35, 12.01, 26.98], [2.16, 3.52, 48.19], [2.47, 5.6, 49.33], [4.32, 3.52, 46.51], [0.74, 5.6, 46.58], [6.7, 7.67, 44.48], [5.53, 5.59, 44.48], [3.13, 5.59, 44.47], [1.89, 3.52, 44.45], [4.31, 3.52, 42.4], [0.72, 5.6, 42.4], [5.51, 5.6, 40.33], [6.71, 7.67, 40.33], [1.92, 3.52, 40.33], [3.12, 5.6, 40.33], [4.31, 3.52, 38.26], [0.72, 5.6, 38.26], [6.71, 7.67, 36.2], [5.51, 5.6, 36.2], [3.12, 5.6, 36.2], [1.92, 3.52, 36.2], [4.31, 3.52, 34.13], [0.72, 5.6, 34.13], [5.52, 5.59, 32.03], [6.67, 7.66, 32.01], [1.88, 3.54, 32.04], [3.14, 5.59, 32.02], [4.26, 3.5, 29.85], [0.67, 5.58, 29.98], [2.82, 5.49, 28.17], [2.05, 3.3, 27.11]], "largest_force_eV_per_A": 0.058}, "notes_on_the_results": {"warnings": ["In the slab of LaSeF, the elements' potentials have shifted from the bulk's by amounts that differ by 0.36 eV, and their mean places its edges.", "LaSeF's bare levels, and so the dipole, are those of its partly filled plane, and may be far from a real surface's. So may the line-up, where the crystals hardly bond.", "The joined cell has rearranged, moving an atom of F in LaSeF by 1.8 Å, and another search could end elsewhere.", "The crystals have begun to react or mix, and the values include that. These atoms have lost at least half of their shortest bonds to their own crystal, and are bonded to the other: 1 F of LaSeF (from La to Zr) and 1 La of LaSeF (from F to O)."]}, "run_times": ["structure search with the learned potential PET-MAD and D3 (258 atoms): 881 s on 16 vCPUs (Intel Xeon).", "r²SCAN+rVV10 potentials and edges of a bulk crystal in our DFT code, 2 runs (3 to 6 atoms): 3 to 6 s each on 16 vCPUs (AMD EPYC).", "HSE06 band edges of a bulk crystal in our DFT code, 2 runs (3 to 6 atoms): 7 to 10 s each on 16 vCPUs (AMD EPYC, Intel Xeon).", "r²SCAN+rVV10 relaxation of a slab in our DFT code, 5 runs (90 to 258 atoms): 93 to 2,646 s each on 16 vCPUs (Intel Xeon).", "r²SCAN+rVV10 single point of a slab in our DFT code, 5 runs (90 to 258 atoms): 154 to 613 s each on 16 vCPUs (Intel Xeon)."]}